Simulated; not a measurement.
{"formula": "Ba4NpS6", "space_group": "R-3c", "property": "magnetic ordering temperature, exchange couplings and magnons", "method": {"name": "r²SCAN linear response, with a classical Monte Carlo", "program": "The DFT code and UppASD 6.0.2", "known_error": "Our tests had too few crystals with such spins to give its error."}, "notes": ["These values belong to the calculated collinear order, which may well not be the real one, and another order would have others.", "The spins are turned slightly, with all the electrons free to relax, and the energy is mapped on E = −Σ J e·e over pairs of unit vectors, so a positive J favours parallel spins.", "The response is on a k-mesh of 32 points, with 232 empty bands and a smearing of 0.05 eV.", "The Curie–Weiss temperature is much rougher than an ordering temperature, and can have the wrong sign where couplings compete.", "With the same couplings, quantum spins S would have mean-field and Curie–Weiss temperatures (S + 1)/S times as large as these classical ones.", "The remaining notes are on the crystal's structure and ground state.", "A partly filled 5f shell has several states in r²SCAN, and a calculation can end in one that is up to 0.1 eV per atom above the lowest, with another gap and another ranking of the magnetic orders.", "The ground state's moments on neptunium are the spins alone, without the orbital moments that spin–orbit coupling brings. The real moments on neptunium, and their order, may be quite different, or they may vanish.", "r²SCAN puts the filled 5f levels of neptunium too high and the empty ones too low, so the real gap may be much wider than r²SCAN's.", "r²SCAN+rVV10 can choose the wrong magnetic order, or give one to a crystal that really has none."], "caution": "Some of these results are doubtful; see the notes after them.", "values": {"curie_temperature_K": null}, "structure": {"cell": {"a": 12.196, "c": 15.15}, "sites": [["Ba", "6a", 0, 0, 0.25], ["Ba", "18e", 0.3714, 0, 0.25], ["Np", "6b", 0, 0, 0], ["S", "36f", 0.0274, 0.1923, 0.3964]], "relaxed_in": "r²SCAN+rVV10", "starting_structure": "a guess, made by putting other elements into another crystal's structure, and relaxing or resizing it with learned potentials"}, "ground_state": {"method": "r²SCAN+rVV10", "program": "dft", "energy_above_hull_meV_per_atom": 0, "magnetic_order": "ferromagnetic", "kind_of_order_is_decided_in_this_method": false}, "notes_on_the_results": {"notes": ["Because of the f moments of Np, none of the figures below is given as a value.", "In this calculation it is an insulator. Its spins are Np 3.00 μB, with what they induce around them. Spin–orbit coupling is left out, and the functional describes the f moments of Np badly, so what follows may be far from the truth.", "The chief couplings in meV, each with the first atom's number of such neighbours: Np–Np +0.02 (6 at 7.48 Å), −0.04 (2 at 7.57 Å), −0.04 (6 at 8.67 Å).", "All of one atom's couplings add up to: Np −0.12 meV. The model fades them out between 7 and 14 Å, and each sum is of the faded ones, though the chief couplings are given whole.", "Cooled in UppASD, the model ends in a spiral with a period of about 13 Å, 0.19 meV per spin below this order. In that state the Np–Np pairs at 7.57 Å that are parallel in this order have a mean cosine of −0.87, and the Np–Np pairs at 8.67 Å that are parallel in this order have a mean cosine of −0.77.", "In a classical Monte Carlo (UppASD) the cooled state orders at 0.68 K, against 1.0 K in mean field. That state isn't the collinear order that was calculated. Couplings from small turns may not hold so far from the calculated order, so they suggest only that turning some spins would lower it. The order's stiffness depends on distant couplings, which fade out of the model between 7 and 14 Å, so the Monte Carlo's figure is rough. The Curie–Weiss temperature is −0.47 K for these classical spins.", "In our tests this response put near neighbours' couplings up to about 4 meV too far in favour of the order that it started from. With couplings as weak as these, that can decide whether the order is stable, and raise its temperature and its magnons' energies and speeds.", "The remaining notes are on the crystal's structure and ground state.", "The magnetic order is undecided, since the lowest states are too close to rank with confidence.", "The magnetic order is in doubt, since the runs that ranked the orders may have filled the orbitals differently."]}, "run_times": {"this_property": ["r²SCAN single point (22 atoms, 32 k-points, spin-polarised, light settings): 5.5 min on 4 vCPUs (Intel Xeon).", "r²SCAN single point with exchange couplings (22 atoms, 32 k-points, spin-polarised): 5.6 min on 16 vCPUs (Intel Xeon).", "UppASD, classical Heisenberg Monte Carlo temperature scan with the model's ground state (2 spins and 26 couplings per cell, supercells of some thousands of spins): 66 s on 16 vCPUs (Intel Xeon).", "Together these used 2.2 vCPU-hours."]}}